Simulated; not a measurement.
{"reaction": "Ru(CH2CHCH2)2 + Si2H6 → Ru(CH2CHCH2)2(SiH3)2", "what": "Oxidative addition in the gas: the metal inserts into the Si–SiH3 bond of Si2H6.", "abbreviations": {"CH2CHCH2": "allyl"}, "about": "One reaction of two uncharged molecules in the gas. The first is a precursor for atomic layer or chemical vapour deposition, a fragment of one or the product of its earlier exchanges, and the other a co-reactant, etchant, by-product or radical that it may meet. Such reactions run where doses overlap, and are only analogues of those on a surface. The reaction was listed by rule, so the same pair may react faster in another way, and its molecules may never have been made. Each is taken as a monomer, though some, such as BH3 and many of Al's, dimerise. Formulas show which atoms are joined, and no multiple bonds.", "method": {"program": "PySCF 2.15.1, in Gaussian basis sets with density fitting. Elements beyond Kr have scalar-relativistic core potentials, and lighter ones no relativity.", "search": "The learned potential OrbMol-v2 searched each molecule's shapes, conformers and spins. It sought the path from random guesses with the bonds half made, and by drawing the free molecules together, and followed each saddle down on both sides. Isomers of one complex are taken to interconvert freely.", "structures": "The lowest few forms of each molecule and the lowest path's saddles were relaxed in ωB97X-D3(BJ), in def2-TZVP with def2-SVP on C and H. So were that path's intermediates, and the reactants' complex and the deepest one where the potential binds them by over 34 kJ/mol, in one whole spin. That functional also gave the harmonic vibrations (by finite differences), the dipoles, the Mayer bond orders and the Hirshfeld charges, whose free atoms are spherical, spin-restricted Hartree–Fock ones.", "energies": "Single points on those structures in def2-TZVPD, with no counterpoise correction. ωB97M-V is the main method, and each molecule has the spin that is lowest in it. Open shells are unrestricted, and so is a singlet saddle, pair's complex or molecule with a partly filled d shell, where ωB97X-D3(BJ) finds that lower. Those states were tested for stability only in that functional, from which the others start. The d⁰ molecules of Cr, Ru and Os were tested too, unless a doubt says otherwise, but are taken as open shells only where all four functionals prefer that by 8 kJ/mol or more, since exact exchange favours it. Other singlet molecules are restricted and untested. r²SCAN has no exact exchange, and usually puts barriers too low. Spin–orbit coupling is left out, but for the levels of free O, OH and halogen atoms, which are from separate first-order PBE0 runs in our DFT code.", "thermal_terms": "Ideal gases at 1 bar, of rigid rotors with unscaled harmonic vibrations, each in one conformer. The entropy of modes under about 100 cm⁻¹ is damped by Grimme's formula. All the methods share these terms.", "rates": "Transition-state theory from the free reactants over each saddle, with Eckart's tunnelling. That is in series with their meeting, as hard spheres 5 Å across, and with the products' parting, by detailed balance with such a meeting (or for a single product, with its falling apart at kT/h). They're forward rates, in the limit of high pressure, with any complex in a steady state. An error of 10 kJ/mol changes one eightfold at 300 °C. The shared entropies' error can be tenfold too, and isn't in the spread."}, "known_errors": ["Against measurements on small molecules, ωB97M-V missed three of our five marks. Its reaction enthalpies are off by 7 kJ/mol on average (8%) in 27 cases with no transition metal, which passed, and by 20 (24%) in 14 with one, which missed. Its 16 rates of abstraction are off threefold on average, which passed. Its 12 other rates are off twentyfold, and their changes between like cases by 106%, which missed. The worst are its only two of transition metals: Ti(NMe2)4 with NH3 is ten million times too slow, for no known reason, and Fe(CO)4 with H2, which changes spin, 20,000 times too fast. Its 20 activation energies are off by 7 kJ/mol (42%), which missed. In that order CCSD(T), which lacks that Ti case, is off by 6%, 16%, elevenfold, eightfold and 21%. Four more cases have no calculated rate. Nearly all the rates are of silanes and germanes, and none is of Mo, W, Ru, Rh or Ir, nor of an exchange between centres, a silylation, an addition to an oxo or a transfer of O.", "In 47 random cases with a rate, most of them small, a separate search from other random starts gave one over ten times higher in 1 (2%), by 300,000 times, and over ten times lower in 2.", "DFT refines only the potential's lowest saddle for a stage, unless that fails. "], "molecules": {"Ru(CH2CHCH2)2": {"spin": "singlet", "other_spins_over_it_kJ_mol": {"triplet": {"ωB97M-V": 5.4, "PW6B95-D3(BJ)": 14.0, "PBE0-D3(BJ)": 3.5, "r²SCAN-D4": 4.9}}, "charges_e": ["Ru +0.36"], "dipole_D": 0.32, "symmetry_number": 2}, "Si2H6": {"spin": "singlet", "reacting_bonds": ["Si–Si 2.33 Å, order 0.95"], "charges_e": ["Si +0.20"], "dipole_D": 0.0, "symmetry_number": 6}, "Ru(CH2CHCH2)2(SiH3)2": {"spin": "singlet", "reacting_bonds": ["Ru–Si 2.31 Å, order 0.98", "Ru–Si 2.35 Å, order 0.82"], "charges_e": ["Ru +0.28"], "dipole_D": 3.54, "symmetry_number": 1}}, "the_parted_bond_in_the_product": "Si–Si 2.99 Å, order 0.11", "reaction_enthalpy_at_298_K_kJ_mol": {"ωB97M-V": -205.4, "PW6B95-D3(BJ)": -200.0, "PBE0-D3(BJ)": -203.2, "r²SCAN-D4": -204.1, "range": "5.4 kJ/mol, 3% of their mean size", "signs": "agree"}, "of_which_zero_point_kJ_mol": 17.7, "reaction_entropy_at_298_K_J_mol_K": -189.1, "ωB97M-V_reaction_free_energy_at_1_bar_kJ_mol": {"100 °C": -134.5, "200 °C": -115.2, "300 °C": -95.9, "400 °C": -76.7}, "paths": [{"whole_spin": "singlet", "tries": 116, "path": "The lowest found. A lower one may exist.", "stages": [{"no_barrier": "On the potential the free reactants can fall together into an intermediate with both the old and the new bonds with no barrier. ωB97X-D3(BJ) single points at 20 places on that approach, from +9 to -213 kJ/mol over those molecules in their lowest spins, show none over 4 kJ/mol, though one between two of them wouldn't show, and that functional and basis tend to bind more than ωB97M-V does."}, {"saddle_between": "an intermediate with both the old and the new bonds and the product, by descents on the potential, whose saddle is like this one", "imaginary_mode_cm-1": "194i", "enthalpy_over_the_free_reactants_at_298_K_kJ_mol": {"ωB97M-V": -131.0, "PW6B95-D3(BJ)": -125.9, "PBE0-D3(BJ)": -129.2, "r²SCAN-D4": -132.3, "range": "6.4 kJ/mol, 5% of their mean size", "signs": "agree"}, "of_which_zero_point_kJ_mol": 12.5, "entropy_at_298_K_J_mol_K": -185.5, "parting": ["Si–Si 2.75 Å, order 0.27"], "forming": ["Ru–Si 2.37 Å, order 0.75", "Ru–Si 2.26 Å, order 0.97"], "other_bonds_between_the_two": ["C–Si 2.73 Å, order 0.19"], "charge_on_the_first_reactants_atoms_e": 0.23, "structure_Å": "Ru 0.00 0.00 0.00; C 1.62 -1.44 0.37; H 2.14 -1.89 -0.48; H 2.26 -1.00 1.13; C 0.35 -1.95 0.73; H -0.12 -2.79 0.21; C -0.40 -1.17 1.68; H 0.13 -0.71 2.52; H -1.40 -1.52 1.95; C -0.93 1.97 0.32; H -1.23 1.93 1.37; H -1.68 2.40 -0.35; C 0.44 2.21 0.02; H 0.68 2.58 -0.99; C 1.48 1.63 0.75; H 1.33 1.39 1.81; H 2.51 1.70 0.40; Si -2.34 -0.32 -0.12; H -3.08 0.35 -1.23; H -3.00 0.16 1.13; H -2.74 -1.77 -0.20; Si -0.43 -1.04 -1.97; H 0.29 -2.33 -2.17; H 0.35 0.08 -2.63; H -1.72 -1.19 -2.69"}], "lowest_complexes_found": [{"what": "an intermediate with both the old and the new bonds", "enthalpy_over_the_free_reactants_at_298_K_kJ_mol": {"ωB97M-V": -172.1, "PW6B95-D3(BJ)": -173.4, "PBE0-D3(BJ)": -184.9, "r²SCAN-D4": -182.7, "range": "12.8 kJ/mol, 7% of their mean size", "signs": "agree"}, "entropy_at_298_K_J_mol_K": -192.0, "parting": ["Si–Si 2.25 Å, order 0.98"], "forming": ["Ru–Si 2.51 Å, order 0.47", "Ru–Si 2.51 Å, order 0.47"], "other_bonds_between_the_two": ["Ru–H 1.72 Å, order 0.34", "Ru–H 1.72 Å, order 0.34"], "charge_on_the_first_reactants_atoms_e": 0.1}, {"what": "the reactants' complex", "enthalpy_over_the_free_reactants_at_298_K_kJ_mol": {"ωB97M-V": -136.2, "PW6B95-D3(BJ)": -135.5, "PBE0-D3(BJ)": -143.6, "r²SCAN-D4": -144.0, "range": "8.5 kJ/mol, 6% of their mean size", "signs": "agree"}, "entropy_at_298_K_J_mol_K": -172.4, "parting": ["Si–Si 2.34 Å, order 0.93"], "forming": ["Ru–Si 3.75 Å, order 0.05", "Ru–Si 2.33 Å, order 0.78"], "other_bonds_between_the_two": ["Ru–H 1.63 Å, order 0.57"], "charge_on_the_first_reactants_atoms_e": 0.22}]}], "rates": {"°C": [100, 200, 300, 400], "log10_rate_constant_cm3_per_molecule_and_s": {"ωB97M-V": [-9.5, -9.4, -9.4, -9.4], "PW6B95-D3(BJ)": [-9.5, -9.4, -9.4, -9.4], "PBE0-D3(BJ)": [-9.5, -9.4, -9.4, -9.4], "r²SCAN-D4": [-9.5, -9.4, -9.4, -9.4], "range": [0.0, 0.0, 0.0, 0.0]}, "ωB97M-V_log10_chance_per_collision": [0.0, 0.0, 0.0, 0.0], "ωB97M-V_limited_at_300_°C_by": "the reactants' meeting, so this is only a ceiling, and the need to line up can make the real rate far lower", "ωB97M-V_tunnelling_factor_at_the_highest_saddle": [1.0, 1.0, 1.0, 1.0]}, "doubts": ["A single product has to lose its energy in collisions, so at a reactor's low pressure the rate can be far lower, or the product may fall apart in another way.", "Some of these results are doubtful; see the notes after them."], "notes_on_the_results": {"doubts": ["Its highest saddle lies below the free reactants in electronic energy, where transition-state theory overstates the rate."]}, "run_times": ["search over shapes, conformers and spins, with the learned potential OrbMol-v2, 2 runs (8 to 17 atoms): 16 to 122 s each on 4 vCPUs (AMD EPYC, Intel Xeon).", "ωB97X-D3(BJ) relaxations and vibrations, and single points in four functionals, in PySCF, 2 runs (17 to 25 atoms): 1,658 to 4,748 s each on 8 vCPUs (Intel Xeon).", "ωB97X-D3(BJ) relaxations and vibrations, and single points in four functionals, in PySCF (8 atoms): 60 s on 4 vCPUs (AMD EPYC).", "search over shapes, conformers and spins, with the learned potential OrbMol-v2 (25 atoms): 192 s on 16 vCPUs (AMD EPYC).", "search for a reaction's path, with the learned potential OrbMol-v2 (25 atoms): 1,075 s on 16 vCPUs (AMD EPYC).", "ωB97X-D3(BJ) single points along a path, in PySCF (25 atoms): 1,254 s on 8 vCPUs (AMD EPYC).", "ωB97X-D3(BJ) saddle search and vibrations, and single points in four functionals, in PySCF (25 atoms): 2,717 s on 8 vCPUs (AMD EPYC).", "ωB97X-D3(BJ) relaxation of a complex, its vibrations, and single points in four functionals, in PySCF, 2 runs (25 atoms): 2,849 to 3,603 s each on 8 vCPUs (AMD EPYC, Intel Xeon)."]}